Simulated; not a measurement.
{"material": "F-43m SiGe(110) on I4mm Pb₂ZrTiO₆(110) [perovskite (100)]", "family": "junctions of semiconductors and insulators", "design": {"substrate": "Pb2ZrTiO6", "film": "SiGe", "fit": 1}, "method": "One abrupt interface between two stoichiometric slabs in vacuum, at 0 K, with the film strained to the substrate. Indices are on the axes of each space group's standard setting. Each crystal was relaxed beforehand in r²SCAN+rVV10 in VASP. The learned potential PET-MAD ranked its faces and endings, and with D3 chose the arrangement, and but for magnetic metals and some other magnets set the film's thinning and inner displacements and each slab's far face, which DFT holds as they are. r²SCAN+rVV10 in our DFT code (PAW, 480 eV, dipole correction) relaxed up to 6 Å on each side of the interface, and the same atoms of each slab alone, for up to three pairs of endings. The values are those of the pair with the highest work of separation less the cost of its two cuts, which is the potential's less what the bare slabs gain in DFT. Band edges are those of the unstrained bulk crystals in HSE06, plus any spin–orbit shift, lined up by the atoms' potentials in each slab's middle, and followed to the interface along any field there. The spin–orbit shifts of Pb₂ZrTiO₆ are HSE06's own, on that build. They're how far the whole zone's edges move, against the mean potential, when the coupling is turned on. The spin–orbit shifts of SiGe are from r²SCAN in VASP.", "check_against_measurements": {"summary": "The valence offsets were compared with published measurements on 103 pairs, whatever face was measured, and the conduction offsets on 40, many of them derived from measured gaps. They were 0.91 and 0.93 eV off (root mean square). Half of the valence offsets were within 0.38 eV, but 19 missed by over 1 eV, and the worst by 3.9 eV. Sorted afterwards, those with a face that is said to be made neutral by a partly filled plane, or with a warning of a field, did no better than predicting no change, and those with a gap of over 6 eV were about 1.2 eV off. The work and the dipole are unchecked. About a fifth of the library was added after this comparison: most of its magnets, ordered alloys and semimetals, every crystal of over 24 atoms, and those with Pr, Nd or a noble gas.", "properties": {"valence offset": {"bar": "missed, with a mean error in a change of 0.92 eV, against a bar of 0.35 and 1.76 for predicting no change", "least_change_taken_as_resolved": "0.95 eV"}, "conduction offset": {"bar": "missed, with a mean error in a change of 0.70 eV, against a bar of 0.35 and 1.42 for predicting no change", "least_change_taken_as_resolved": "0.95 eV"}}}, "known_limit": "Our DFT code often warns that a k-mesh, which is shifted off Γ, lacks the crystal's symmetry. For 107 bulk crystals with that warning, the HSE06 gaps were within 0.1 eV of VASP's. Its effect on the slabs is untested.", "warnings": ["Pb₂ZrTiO₆ is a small ordered cell, which stands for a crystal whose mixed atoms are usually disordered. Its gap and band edges may differ from a random one's by a few tenths of an eV.", "Nothing tests how far the two crystals would react in time, or whether this interface could be grown. Other faces, endings or oxygen contents can give very different values."], "caution": "Some of these results are doubtful; see the notes after them.", "substrate": {"formula": "Pb2ZrTiO6", "space_group": "I4mm", "lattice_lengths_A": [5.683, 5.683, 8.287], "face": "(110)", "cells_in_the_ending": 1, "outer_planes_before_relaxing": "ZrTiO₄, Pb₂O₂ at 2.0 Å", "on_the_relaxed_bare_face": "each element's outermost atom lies at a depth of 0.0 Å for O, 0.2 Å for Zr, 0.3 Å for Ti and 1.6 Å for Pb", "hse06_gap_eV": 3.11, "r2scan_rvv10_gap_without_spin_orbit_coupling_eV": 2.58, "spin_orbit_coupling_included": true, "bare_ionisation_energy_eV": 6.0, "bare_electron_affinity_eV": 2.89}, "film": {"formula": "SiGe", "space_group": "F-43m", "lattice_lengths_A": [5.53, 5.53, 5.53], "face": "(110)", "cells_in_the_ending": 1, "outer_planes_before_relaxing": "SiGe, SiGe at 2.0 Å", "on_the_relaxed_bare_face": "each element's outermost atom lies at a depth of 0.0 Å for Ge and 0.7 Å for Si", "note": "The lattice lengths are the unstrained crystal's, and the bare levels the strained film's.", "hse06_gap_eV": 1.01, "r2scan_rvv10_gap_without_spin_orbit_coupling_eV": 0.72, "spin_orbit_coupling_included": true, "bare_ionisation_energy_eV": 5.16, "bare_electron_affinity_eV": 4.15}, "fit": "3 cells of SiGe(110) on 2 of Pb₂ZrTiO₆(110), with [001] along [1-11], in 66.6 Å² and 178 atoms; the film is strained by +4.7% and −2.0% in the plane and −1.1% along its normal", "values": {"valence_offset_eV": 2.64, "conduction_offset_eV": 0.54, "work_of_separation_J_per_m2": 1.27, "shortest_distance_across_A": 1.65, "interface_dipole_eV": 1.8, "alignment": "staggered (type II), with the lower conduction edge in Pb₂ZrTiO₆ and the higher valence edge in SiGe"}, "standard_errors": {}, "definitions": {"valence_offset_eV": "The film's valence edge less the substrate's.", "conduction_offset_eV": "The film's conduction edge less the substrate's.", "work_of_separation_J_per_m2": "The energy to part the interface into two relaxed slabs, with the film still strained.", "shortest_distance_across_A": "The shortest distance between an atom of the substrate and one of the film.", "interface_dipole_eV": "How far joining raises the film's levels against the substrate's, from where a common vacuum level puts them."}, "search": ["the learned potential PET-MAD, with D3's dispersion, relaxed 32 placings of 2 pairs of endings, and has a work of separation of 1.27 J/m² for this one", "Pb₂ZrTiO₆ ends, before relaxing and in one cell of its face, in ZrTiO₄, Pb₂O₂ at 2.0 Å", "SiGe ends, before relaxing and in one cell of its face, in SiGe, SiGe at 2.0 Å", "Pb₂ZrTiO₆'s indices are on its ordered cell's axes, and its (110) is the (100) face of its parent perovskite", "the far face of SiGe, away from the interface, is capped with hydrogen, which the count of atoms includes"], "other_endings": ["in the same DFT with Pb₂ZrTiO₆ ending in Pb₂O₂, ZrTiO₄ at 2.1 Å, which ranks 0.45 J/m² behind: valence offset +2.42 eV, conduction offset +0.32 eV, dipole +1.98 eV and work of separation 0.84 J/m², with a bare ionisation energy of 5.60 eV for Pb₂ZrTiO₆ and Si–O nearest across (its joined cell's furthest atom, of O, moved 2.26 Å; less sure, for states deep in a bare slab's gap, a rearranged joined cell and the start of a reaction or of mixing)"], "bonding": "shortest distance across 1.65 Å (Si–O, the film's atom first); contacts within 1.17 times their covalent radii and 0.7 Å of both atoms' shortest: Si–O 3.0 per nm² at 1.65 Å, Ge–Ti 3.0 per nm² at 2.68–2.73 Å, Si–Zr 1.5 per nm² at 2.75 Å", "structure": {"cell_A": [[5.772, 0.0, 0.0], [-0.354, 11.539, 0.0], [0.0, 0.0, 57.6]], "symbols": "O Pb Pb O Zr Ti O O O O O Pb Pb O Zr Ti O O O O O Pb Pb O Zr Ti O O O O O Pb Pb O Zr Ti O O O O O Pb Pb O Zr Ti O O O O O Pb Pb O Zr Ti O O O O O Pb Pb O Zr Ti O O O O O Pb Pb O Zr Ti O O O O O Pb Pb O Zr Ti O O O O O Pb Pb O Zr Ti O O O O Ge Si Ge Si Ge Si Ge Si Ge Si Ge Si Ge Si Ge Si Ge Si Ge Si Ge Si Ge Si H H Ge Si Ge Si Ge Si Ge Si Ge Si Ge Si Ge Si Ge Si Ge Si Ge Si Ge Si Ge Si H H Ge Si Ge Si Ge Si Ge Si Ge Si Ge Si Ge Si Ge Si Ge Si Ge Si Ge Si Ge Si H H", "substrate_atoms": 100, "positions_from_the_learned_potential_A": [[4.8, 1.56, 7.11], [4.1, 3.86, 7.21], [1.29, 1.42, 7.14], [1.71, 3.7, 7.24], [4.5, 1.13, 9.1], [1.47, 4.09, 9.06], [3.43, 2.86, 9.16], [-0.03, 5.16, 9.0], [2.82, 5.53, 9.03], [0.63, 2.26, 9.2], [1.75, 3.92, 11.07], [1.43, 1.33, 11.22], [4.19, 4.09, 11.16], [4.72, 1.11, 11.19], [1.51, 4.14, 13.15], [4.49, 1.24, 13.15], [0.11, 5.5, 13.15], [3.18, 2.52, 13.15], [0.28, 2.45, 13.15], [3.16, 5.42, 13.15], [4.69, 1.05, 15.1], [4.25, 4.28, 15.16], [1.45, 1.39, 15.16], [1.72, 3.93, 15.22], [4.48, 1.25, 17.17], [1.52, 4.12, 17.17], [3.08, 2.61, 17.17], [0.2, 5.4, 17.17], [3.07, 5.33, 17.17], [0.36, 2.53, 17.17], [1.72, 3.93, 19.12], [1.45, 1.39, 19.18], [4.25, 4.28, 19.18], [4.69, 1.05, 19.24], [1.53, 4.04, 21.22], [4.55, 1.23, 21.06], [0.2, 5.51, 21.25], [3.19, 2.45, 21.22], [0.21, 2.46, 21.19], [3.18, 5.38, 21.13], [4.32, 0.88, 23.96], [4.25, 4.39, 23.21], [1.98, 1.28, 23.52], [1.79, 3.96, 23.25], [5.26, 1.1, 25.78], [1.38, 4.38, 25.16], [4.16, 2.55, 26.68], [0.01, 5.49, 25.03], [2.97, 5.42, 25.01], [0.91, 2.58, 25.28], [4.62, 7.33, 7.11], [3.92, 9.63, 7.21], [1.12, 7.19, 7.14], [1.54, 9.47, 7.24], [4.32, 6.9, 9.1], [1.3, 9.86, 9.06], [3.26, 8.63, 9.16], [-0.21, 10.93, 9.0], [2.64, 11.3, 9.03], [0.45, 8.03, 9.2], [1.57, 9.69, 11.07], [1.26, 7.1, 11.22], [4.01, 9.86, 11.16], [4.54, 6.88, 11.19], [1.33, 9.91, 13.15], [4.32, 7.01, 13.15], [-0.07, 11.27, 13.15], [3.0, 8.28, 13.15], [0.1, 8.22, 13.15], [2.98, 11.19, 13.15], [4.51, 6.82, 15.1], [4.07, 10.05, 15.16], [1.27, 7.16, 15.16], [1.54, 9.7, 15.22], [4.31, 7.02, 17.17], [1.34, 9.89, 17.17], [2.9, 8.38, 17.17], [0.03, 11.17, 17.17], [2.9, 11.1, 17.17], [0.18, 8.3, 17.17], [1.54, 9.7, 19.12], [1.27, 7.16, 19.18], [4.07, 10.05, 19.18], [4.51, 6.82, 19.24], [1.33, 9.94, 21.22], [4.24, 7.04, 21.17], [-0.09, 11.31, 21.3], [2.94, 8.28, 21.12], [0.05, 8.28, 21.21], [3.02, 11.2, 21.22], [4.42, 6.8, 23.08], [4.13, 10.1, 23.25], [1.11, 6.99, 23.01], [1.67, 9.82, 23.24], [4.18, 7.02, 25.29], [1.31, 9.52, 25.15], [2.98, 8.58, 25.08], [0.66, 11.23, 25.25], [3.93, 11.18, 26.77], [0.01, 8.33, 24.95], [4.76, 2.97, 49.2], [0.44, 1.08, 49.22], [1.79, 4.9, 47.33], [3.29, 3.0, 47.33], [4.73, 2.98, 45.39], [0.35, 4.93, 45.4], [1.79, 4.91, 43.46], [3.3, 3.01, 43.46], [4.74, 2.99, 41.53], [0.35, 4.93, 41.53], [1.79, 4.91, 39.59], [3.3, 3.01, 39.59], [4.74, 2.99, 37.66], [0.35, 4.93, 37.66], [1.79, 4.91, 35.72], [3.3, 3.01, 35.72], [4.74, 2.99, 33.79], [0.35, 4.93, 33.79], [1.78, 4.92, 31.82], [3.3, 3.04, 31.85], [4.73, 2.99, 29.93], [0.41, 4.9, 29.8], [1.89, 4.89, 27.87], [3.23, 2.86, 27.99], [3.93, 2.92, 50.49], [1.25, 1.13, 50.47], [4.53, 10.67, 49.2], [0.21, 8.78, 49.22], [1.91, 1.06, 47.33], [3.05, 10.7, 47.33], [4.5, 10.68, 45.39], [0.47, 1.08, 45.4], [1.91, 1.06, 43.46], [3.06, 10.7, 43.46], [4.5, 10.68, 41.53], [0.47, 1.08, 41.53], [1.91, 1.06, 39.59], [3.06, 10.7, 39.59], [4.5, 10.68, 37.66], [0.47, 1.08, 37.66], [1.91, 1.06, 35.72], [3.06, 10.7, 35.72], [4.5, 10.68, 33.79], [0.47, 1.08, 33.79], [1.93, 1.07, 31.89], [3.05, 10.68, 31.86], [4.49, 10.67, 29.96], [0.42, 1.09, 30.03], [1.68, 1.05, 28.06], [2.97, 10.84, 28.05], [3.7, 10.62, 50.49], [1.02, 8.82, 50.47], [4.65, 6.82, 49.2], [0.32, 4.93, 49.22], [1.67, 8.75, 47.33], [3.17, 6.85, 47.33], [4.62, 6.83, 45.39], [0.23, 8.78, 45.4], [1.67, 8.75, 43.46], [3.18, 6.85, 43.46], [4.62, 6.83, 41.53], [0.23, 8.78, 41.53], [1.67, 8.75, 39.59], [3.18, 6.85, 39.59], [4.62, 6.83, 37.66], [0.23, 8.78, 37.66], [1.67, 8.75, 35.72], [3.18, 6.85, 35.72], [4.62, 6.83, 33.79], [0.23, 8.78, 33.79], [1.66, 8.74, 31.83], [3.21, 6.85, 31.82], [4.7, 6.83, 29.89], [0.28, 8.81, 29.82], [1.73, 8.77, 27.87], [3.25, 6.88, 27.99], [3.81, 6.77, 50.49], [1.13, 4.97, 50.47]], "relaxed_positions_A": [[4.8, 1.56, 7.11], [4.1, 3.86, 7.21], [1.29, 1.42, 7.14], [1.71, 3.7, 7.24], [4.5, 1.13, 9.1], [1.47, 4.09, 9.06], [3.43, 2.86, 9.16], [-0.03, 5.16, 9.0], [2.82, 5.53, 9.03], [0.63, 2.26, 9.2], [1.75, 3.92, 11.07], [1.43, 1.33, 11.22], [4.19, 4.09, 11.16], [4.72, 1.11, 11.19], [1.51, 4.14, 13.15], [4.49, 1.24, 13.15], [0.11, 5.5, 13.15], [3.18, 2.52, 13.15], [0.28, 2.45, 13.15], [3.16, 5.42, 13.15], [4.69, 1.05, 15.1], [4.25, 4.28, 15.16], [1.45, 1.39, 15.16], [1.72, 3.93, 15.22], [4.48, 1.25, 17.17], [1.52, 4.12, 17.17], [3.08, 2.61, 17.17], [0.2, 5.4, 17.17], [3.07, 5.33, 17.17], [0.36, 2.53, 17.17], [1.72, 3.93, 19.12], [1.45, 1.39, 19.18], [4.25, 4.28, 19.18], [4.69, 1.05, 19.24], [1.52, 4.07, 21.21], [4.54, 1.21, 21.12], [0.2, 5.53, 21.22], [3.14, 2.41, 21.19], [0.19, 2.47, 21.16], [3.18, 5.37, 21.12], [4.36, 1.01, 23.62], [4.24, 4.34, 23.21], [1.91, 1.31, 23.33], [1.83, 3.85, 23.23], [5.12, 1.13, 25.49], [1.36, 4.36, 25.16], [4.06, 2.6, 26.42], [0.03, 5.51, 24.96], [2.96, 5.41, 24.92], [0.86, 2.56, 25.31], [4.62, 7.33, 7.11], [3.92, 9.63, 7.21], [1.12, 7.19, 7.14], [1.54, 9.47, 7.24], [4.32, 6.9, 9.1], [1.3, 9.86, 9.06], [3.26, 8.63, 9.16], [-0.21, 10.93, 9.0], [2.64, 11.3, 9.03], [0.45, 8.03, 9.2], [1.57, 9.69, 11.07], [1.26, 7.1, 11.22], [4.01, 9.86, 11.16], [4.54, 6.88, 11.19], [1.33, 9.91, 13.15], [4.32, 7.01, 13.15], [-0.07, 11.27, 13.15], [3.0, 8.28, 13.15], [0.1, 8.22, 13.15], [2.98, 11.19, 13.15], [4.51, 6.82, 15.1], [4.07, 10.05, 15.16], [1.27, 7.16, 15.16], [1.54, 9.7, 15.22], [4.31, 7.02, 17.17], [1.34, 9.89, 17.17], [2.9, 8.38, 17.17], [0.03, 11.17, 17.17], [2.9, 11.1, 17.17], [0.18, 8.3, 17.17], [1.54, 9.7, 19.12], [1.27, 7.16, 19.18], [4.07, 10.05, 19.18], [4.51, 6.82, 19.24], [1.32, 9.94, 21.21], [4.27, 7.02, 21.18], [-0.06, 11.35, 21.25], [2.96, 8.3, 21.18], [0.05, 8.29, 21.2], [3.03, 11.18, 21.13], [4.43, 6.79, 23.05], [4.05, 9.9, 23.18], [1.16, 7.0, 23.07], [1.69, 9.98, 23.24], [4.19, 7.02, 25.25], [1.26, 9.58, 25.16], [2.92, 8.53, 24.94], [0.59, 11.28, 25.35], [3.79, 11.19, 26.48], [-0.04, 8.4, 24.83], [4.82, 2.97, 49.05], [0.5, 1.08, 49.06], [1.85, 4.9, 47.18], [3.34, 3.0, 47.17], [4.79, 2.98, 45.24], [0.41, 4.92, 45.25], [1.85, 4.9, 43.31], [3.35, 3.0, 43.31], [4.79, 2.98, 41.38], [0.41, 4.93, 41.38], [1.85, 4.9, 39.44], [3.35, 3.0, 39.44], [4.79, 2.98, 37.51], [0.41, 4.93, 37.51], [1.85, 4.9, 35.57], [3.35, 3.0, 35.57], [4.79, 2.98, 33.64], [0.41, 4.93, 33.64], [1.83, 4.93, 31.68], [3.34, 3.05, 31.7], [4.77, 3.04, 29.77], [0.46, 4.93, 29.68], [1.89, 4.93, 27.73], [3.31, 3.0, 27.83], [3.99, 2.92, 50.34], [1.31, 1.12, 50.32], [4.59, 10.66, 49.05], [0.26, 8.77, 49.06], [1.97, 1.05, 47.18], [3.11, 10.69, 47.17], [4.55, 10.67, 45.24], [0.53, 1.08, 45.25], [1.97, 1.06, 43.31], [3.12, 10.7, 43.31], [4.56, 10.67, 41.38], [0.53, 1.08, 41.38], [1.97, 1.06, 39.44], [3.12, 10.7, 39.44], [4.56, 10.67, 37.51], [0.53, 1.08, 37.51], [1.97, 1.06, 35.57], [3.12, 10.7, 35.57], [4.56, 10.67, 33.64], [0.53, 1.08, 33.64], [2.02, 1.06, 31.74], [3.11, 10.65, 31.71], [4.56, 10.61, 29.8], [0.36, 1.09, 29.92], [2.11, 1.06, 28.41], [3.08, 10.72, 27.89], [3.75, 10.61, 50.34], [1.07, 8.81, 50.32], [4.7, 6.82, 49.05], [0.38, 4.93, 49.06], [1.73, 8.75, 47.18], [3.23, 6.85, 47.17], [4.67, 6.83, 45.24], [0.29, 8.77, 45.25], [1.73, 8.75, 43.31], [3.24, 6.85, 43.31], [4.68, 6.83, 41.38], [0.29, 8.77, 41.38], [1.73, 8.75, 39.44], [3.24, 6.85, 39.44], [4.68, 6.83, 37.51], [0.29, 8.77, 37.51], [1.73, 8.75, 35.57], [3.24, 6.85, 35.57], [4.68, 6.83, 33.64], [0.29, 8.77, 33.64], [1.72, 8.72, 31.69], [3.28, 6.85, 31.68], [4.72, 6.84, 29.74], [0.36, 8.78, 29.7], [1.73, 8.75, 27.72], [3.28, 6.88, 27.84], [3.87, 6.77, 50.34], [1.19, 4.97, 50.32]], "largest_force_eV_per_A": 0.118}, "notes_on_the_results": {"warnings": ["Alone, the slab of SiGe has states deep in its gap, as a face that isn't fully reconstructed does. Its bare levels, the dipole and the work may therefore be far from a real surface's, and so may the line-up where the crystals hardly bond.", "The joined cell has rearranged, moving an atom of O in Pb₂ZrTiO₆ by 1.6 Å, and another search could end elsewhere.", "The crystals have begun to react or mix, and the values include that. These atoms have lost at least half of their shortest bonds to their own crystal, and are bonded to the other: 2 O of Pb₂ZrTiO₆ (from Ti to Si).", "The comparison with measurements had no search of the whole zone, and took every spin–orbit shift from r²SCAN, so it doesn't test how the edges of Pb₂ZrTiO₆ are found here."]}, "run_times": ["structure search with the learned potential PET-MAD and D3 (178 atoms): 638 s on 16 vCPUs (AMD EPYC).", "r²SCAN+rVV10 potentials and edges of a bulk crystal in our DFT code, 2 runs (2 to 10 atoms): 3 to 7 s each on 16 vCPUs (AMD EPYC).", "HSE06 band edges of a bulk crystal in our DFT code, 2 runs (2 to 10 atoms): 4 to 39 s each on 16 vCPUs (AMD EPYC, Intel Xeon).", "r²SCAN+rVV10 relaxation of a slab in our DFT code, 5 runs (78 to 178 atoms): 76 to 1,162 s each on 16 vCPUs (AMD EPYC, Intel Xeon).", "r²SCAN+rVV10 single point of a slab in our DFT code, 5 runs (78 to 178 atoms): 67 to 264 s each on 16 vCPUs (Intel Xeon).", "HSE06 band edges of Pb₂ZrTiO₆, at listed points and over the zone, in our DFT code (10 atoms): 21 s on 16 vCPUs (AMD EPYC).", "HSE06 band edges of Pb₂ZrTiO₆ over the zone, without and with spin–orbit coupling, each started from r²SCAN, in our DFT code (10 atoms): 351 s on 16 vCPUs (Intel Xeon).", "HSE06 band edges of SiGe, at listed points and over the zone, in our DFT code (2 atoms): 6 s on 16 vCPUs (AMD EPYC)."]}